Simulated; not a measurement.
{"series": "Core-level shifts of the host's atoms around a guest on a site of C next to O on a site of C in 4H-SiC", "what_changes": "the guest and the charge, and with them at times the shape or the kind of site", "about": "These values are gathered from the members' own records, and the series may have further members that aren't given here. A pair of members is compared in the methods that have both. The methods disagree on it if two put it in opposite orders, each by more than any stated margin, and it's otherwise too close to tell if one is within that margin. Signs are counted likewise. A percentage is null where the mean size is within the margin. Agreement between methods doesn't show that they're right.", "quantities": [{"quantity": "the Si 2p shift of the defect's own Si, or else of the one whose bonds it changes most, or if our count of bonds finds none, of the one within 5.5 Å that has the largest initial-state shift, against its own site in the perfect crystal (or, if it's on none, the mean of the sites), in eV", "methods_and_checks": ["Each is a ΔSCF shift in VASP, with a whole core hole, on r²SCAN's structure in a cell of 160 sites, and is positive for a higher binding energy. A small v is a vacancy. This method missed its lab check: r²SCAN's shifts of hosts' atoms were a mean 56% off those measured for the same bonds at surfaces, at interfaces and in films, mostly too large at charged defects and too small at neutral ones, and its shifts of guests were 89% off. That of Si–H in silicon had the wrong sign, and no metal's line was checked. In our tests on a few gas molecules, the frozen core of this PAW file for Si made Si 2p shifts about 10% larger than all-electron ΔSCF's in PySCF with bonds to F or Cl, and about 20% with bonds to O."], "members": [{"member": "B_C–O_C(+1)", "note": "The Si is on or near a site of its own, 1.8 Å from the nearest part of the defect, and has 2 C at 1.83 to 1.84 Å, 1 B at 1.85 Å and 1 O at 2.33 Å. The site of C that holds B is of kind 2 of 2, which has 4 Si at 1.89 Å in the perfect crystal. The site of C that holds O is of kind 1 of 2, which has 4 Si at 1.88 to 1.90 Å in the perfect crystal. Another Si's initial-state shift in r²SCAN is the other way, -0.30 eV against this one's +0.50.", "r²SCAN": 0.32, "HSE06": 0.44, "PBEsol": 0.32}, {"member": "B_C–O_C(-1)", "note": "The Si is on or near a site of its own, 2.0 Å from the nearest part of the defect, and has 2 C at 1.88 to 1.89 Å and 1 B at 1.99 Å. The site of C that holds O is of kind 2 of 2, which has 4 Si at 1.89 Å in the perfect crystal. The site of C that holds B is of kind 2 of 2, which has 4 Si at 1.89 Å in the perfect crystal.", "r²SCAN": -1.63, "HSE06": -1.59, "PBEsol": -1.45}, {"member": "N_C–O_C(+1)", "note": "The Si is on or near a site of its own, 1.8 Å from the nearest part of the defect, and has 1 O at 1.83 Å, 2 C at 1.87 Å and 1 Si at 2.41 Å. The site of C that holds O is of kind 2 of 2, which has 4 Si at 1.89 Å in the perfect crystal. The site of C that holds N is of kind 2 of 2, which has 4 Si at 1.89 Å in the perfect crystal.", "r²SCAN": 0.94, "HSE06": 1.02, "PBEsol": 0.93}, {"member": "N_C–O_C(-1)", "note": "The Si is on or near a site of its own, 1.6 Å from the nearest part of the defect, and has 1 O at 1.64 Å, 2 C at 1.87 to 1.89 Å and 2 Si at 2.34 to 2.64 Å. The empty site of C is of kind 2 of 2, which has 4 Si at 1.89 Å in the perfect crystal. The site of C that holds N is of kind 1 of 2, which has 4 Si at 1.88 to 1.90 Å in the perfect crystal.", "r²SCAN": -0.83, "HSE06": -0.83, "PBEsol": -0.76}, {"member": "O_C–O_C(+2)", "note": "The Si is on or near a site of its own, 1.8 Å from the nearest part of the defect, and has 1 O at 1.80 Å, 2 C at 1.86 Å and 1 Si at 2.37 Å. The site of C that holds O is of kind 1 of 2, which has 4 Si at 1.88 to 1.90 Å in the perfect crystal. The site of C that holds O is of kind 1 of 2, which has 4 Si at 1.88 to 1.90 Å in the perfect crystal.", "r²SCAN": 1.26, "HSE06": 1.32, "PBEsol": 1.24}, {"member": "O_C–O_C(0)", "note": "The Si is on or near a site of its own, 1.6 Å from the nearest part of the defect, and has 1 O at 1.67 Å, 2 C at 1.87 to 1.89 Å and 1 Si at 2.33 Å. The empty site of C is of kind 1 of 2, which has 4 Si at 1.88 to 1.90 Å in the perfect crystal. The site of C that holds O is of kind 1 of 2, which has 4 Si at 1.88 to 1.90 Å in the perfect crystal. Another Si's initial-state shift in r²SCAN is the other way, +1.18 eV against this one's -0.21.", "r²SCAN": -0.41, "HSE06": -0.4, "PBEsol": -0.35}], "agreement": {"margin": 0.1, "all methods": {"on_each_member's_sign": {"agree": 6, "disagree": 0}, "on_each_pair's_order": {"agree": 15, "disagree": 0}}, "HSE06 against r²SCAN": {"on_each_member's_sign": {"agree": 6, "disagree": 0}, "on_each_pair's_order": {"agree": 15, "disagree": 0}, "mean_difference": 0.0517, "mean_absolute_difference_as_percent_of_the_mean_size": 5.8, "mean_absolute_difference_in_changes_between_members_as_percent_of_their_mean_size": 4.1}, "PBEsol against r²SCAN": {"on_each_member's_sign": {"agree": 6, "disagree": 0}, "on_each_pair's_order": {"agree": 15, "disagree": 0}, "mean_difference": 0.0467, "mean_absolute_difference_as_percent_of_the_mean_size": 6.3, "mean_absolute_difference_in_changes_between_members_as_percent_of_their_mean_size": 6.3}}}]}